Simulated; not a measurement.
{"material": "amorphous Si₁₁Sb₈Se₈₁", "family": "chalcogenide glasses", "design": {"Ge": 0, "As": 0, "Sb": 8, "Si": 11, "Ga": 0, "chalcogens": {"Se": 100}}, "nominal_atomic_percent": {"Si": 11, "Sb": 8, "Se": 81.0}, "method": "One small cell of this glass. Two learned potentials were used, both NEPs fitted to r²SCAN-D3. The second is the first, fitted further with 1,739 structures of Sb with S, Se or Te. The second quenched this cell from the melt, at the density of its own larger glasses. The first's quench, which is also among the runs, only gave the glass's own record its density. r²SCAN-D3 in the DFT code relaxed the atoms without spin, with the volume held, and HSE06 was run on the result. A gap lies between a cell's highest filled and lowest empty levels at Γ. The gap without tail states leaves about four orbitals per hundred atoms out of each band. The formation energy is from the elements' crystals, with no correction. The quench is many orders of magnitude faster than any real melt's, and the glass has no hydrogen or pores, so a deposited film may be denser or lighter. This composition may crystallise or unmix when it is really melted. The potentials' structures are approximate, which can leave the gaps a little too narrow, and the second's haven't been compared with measurements. No glass with Sb and without Ge was compared with measurements.", "check_against_measurements": "None of these values has been checked against measurements.", "atoms_in_the_cell": {"Sb": 6, "Se": 64, "Si": 9}, "shows_crystalline_order": false, "formation_energy_ev_per_atom": -0.136, "r2scan_gap_ev": null, "r2scan_gap_without_tail_states_ev": 1.757, "hse06_gap_ev": null, "hse06_gap_without_tail_states_ev": 2.366, "relaxation": {"converged": true, "largest_force_left_ev_per_angstrom": 0.055}, "structure_from_the_learned_potential": {"cubic_cell_side_angstrom": 13.547, "positions_angstrom": {"Sb": [[8.232, 8.143, 3.908], [2.118, 8.131, 1.948], [12.822, 1.208, 7.393], [5.586, 1.579, 4.319], [5.095, 9.839, 7.575], [7.894, 0.993, 9.216]], "Se": [[11.744, 8.915, 7.785], [8.629, 9.011, 9.617], [11.607, 0.733, 2.753], [1.352, 1.377, 12.786], [13.366, 2.241, 2.304], [7.584, 1.184, 11.796], [4.043, 11.518, 2.645], [0.837, 9.499, 3.822], [4.077, 4.309, 12.406], [8.306, 7.989, 12.879], [5.845, 3.765, 9.182], [7.9, 4.082, 5.909], [6.445, 10.745, 5.496], [4.376, 4.851, 1.129], [0.03, 11.548, 3.082], [11.503, 7.034, 10.904], [9.806, 2.233, 2.748], [4.827, 12.082, 8.984], [5.013, 8.836, 11.03], [0.023, 3.317, 4.359], [9.889, 3.993, 12.522], [2.291, 3.858, 8.575], [9.389, 5.96, 3.06], [4.174, 0.076, 5.884], [12.421, 12.424, 6.266], [10.485, 9.478, 3.913], [7.22, 13.259, 3.497], [10.855, 10.664, 12.058], [12.917, 3.526, 10.347], [1.172, 1.728, 5.647], [7.057, 11.528, 12.008], [7.644, 3.511, 12.081], [2.731, 6.038, 11.631], [12.341, 7.443, 6.045], [5.79, 6.744, 0.952], [11.38, 0.662, 11.711], [2.64, 13.417, 2.574], [13.001, 5.539, 7.238], [9.831, 12.751, 9.197], [0.821, 5.714, 13.024], [3.324, 11.935, 12.391], [3.325, 0.644, 11.723], [1.747, 5.932, 7.633], [0.71, 0.147, 9.297], [10.249, 12.85, 5.559], [1.357, 8.459, 9.738], [4.721, 8.545, 2.041], [11.96, 7.873, 0.932], [4.311, 3.419, 7.479], [9.073, 11.711, 7.252], [3.013, 10.216, 6.071], [6.676, 5.955, 8.931], [8.515, 7.686, 6.456], [4.005, 5.355, 4.325], [9.95, 10.827, 2.051], [4.087, 1.646, 2.157], [7.528, 4.692, 3.656], [9.636, 2.91, 8.93], [0.229, 9.955, 8.297], [8.124, 0.923, 1.705], [1.979, 6.459, 3.942], [13.527, 11.308, 0.73], [5.055, 6.903, 5.794], [0.78, 9.325, 11.859]], "Si": [[4.425, 11.587, 4.904], [7.211, 9.332, 11.39], [5.027, 11.139, 11.044], [11.571, 10.106, 0.615], [9.96, 8.648, 11.428], [13.432, 1.39, 11.009], [10.834, 2.722, 10.849], [6.977, 6.014, 6.659], [13.064, 7.525, 12.489]]}}, "structure_relaxed_by_dft": {"cubic_cell_side_angstrom": 13.547, "positions_angstrom": {"Sb": [[8.142, 8.062, 3.752], [2.207, 8.234, 2.063], [13.057, 1.229, 7.233], [5.46, 1.637, 4.138], [5.212, 9.892, 7.452], [8.229, 1.016, 8.926]], "Se": [[11.571, 8.656, 7.53], [8.62, 8.927, 9.645], [11.571, 0.834, 2.328], [1.546, 1.249, 12.565], [13.123, 2.575, 2.236], [7.663, 1.062, 11.516], [3.652, 11.64, 2.737], [0.706, 9.263, 3.911], [4.056, 4.565, 12.588], [8.322, 7.784, 12.917], [5.982, 3.687, 9.249], [7.707, 4.126, 6.0], [6.243, 10.817, 5.25], [5.108, 4.874, 1.189], [13.451, 11.369, 3.137], [11.474, 6.838, 10.995], [9.683, 2.227, 2.831], [5.493, 12.07, 8.957], [5.037, 8.768, 10.868], [13.113, 3.491, 4.41], [10.13, 3.545, 12.712], [2.644, 4.739, 9.075], [9.445, 5.895, 3.107], [4.086, 0.28, 5.847], [12.735, 12.449, 6.114], [10.168, 9.67, 3.912], [7.073, 13.294, 3.318], [10.801, 10.513, 11.984], [13.156, 3.601, 10.326], [1.221, 2.3, 5.593], [7.032, 11.273, 12.282], [7.89, 3.349, 12.014], [2.613, 6.32, 12.439], [12.353, 7.058, 5.988], [5.622, 7.158, 0.985], [11.77, 0.583, 11.32], [2.267, 13.544, 2.663], [12.81, 5.205, 7.311], [9.963, 12.648, 9.009], [0.521, 5.56, 13.407], [3.281, 11.76, 12.051], [3.628, 0.579, 11.796], [1.588, 5.913, 7.415], [1.361, 0.474, 8.924], [10.571, 13.068, 5.427], [1.104, 8.274, 9.763], [4.736, 8.503, 2.688], [11.775, 7.909, 1.088], [4.151, 3.297, 7.901], [9.237, 11.833, 6.938], [2.901, 10.484, 6.421], [6.856, 5.929, 9.04], [8.31, 7.832, 6.363], [4.146, 5.426, 4.195], [9.693, 10.859, 1.927], [3.795, 1.717, 2.137], [7.569, 4.631, 3.689], [9.86, 3.052, 8.938], [13.484, 9.742, 8.339], [7.946, 1.209, 1.683], [2.017, 6.06, 3.62], [13.348, 11.29, 0.78], [4.707, 6.681, 6.222], [0.782, 9.065, 11.988]], "Si": [[4.16, 11.72, 4.974], [7.214, 9.157, 11.467], [5.153, 11.077, 10.974], [11.396, 10.107, 0.597], [9.953, 8.454, 11.436], [0.264, 1.419, 10.662], [11.099, 2.716, 10.798], [6.872, 6.107, 6.764], [12.9, 7.395, 12.706]]}}, "notes_on_the_results": {"why_null": "Values of r2scan_gap_ev and hse06_gap_ev that aren't known to be sound are left out."}, "run_times": ["the first learned potential's quench at 0.5 K/ps in LAMMPS, 4 melts to a run, 4 runs (400 atoms): 4,888 to 5,799 s each on 4 vCPUs (AMD EPYC).", "the second learned potential's quench at 0.5 K/ps in LAMMPS, 16 melts to a run: 6,863 s on 16 vCPUs (AMD EPYC).", "the second learned potential's quench of small cells in LAMMPS, 6 cells to a run: 97 s on 8 vCPUs (Intel Xeon).", "r²SCAN-D3 relaxation of the atoms in the DFT code, 6 cells to a run: 605 s on 16 vCPUs (Intel Xeon).", "HSE06 single point, 6 cells to a run: 871 s on 16 vCPUs (Intel Xeon).", "r²SCAN-D3 single point, 6 cells to a run: 219 s on 16 vCPUs (Intel Xeon)."]}